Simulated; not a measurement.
{"material": "amorphous Al₇₂Si₂₈ oxide", "family": "silicate, aluminate and oxynitride glasses", "design": {"Al": 72, "Mg": 0, "Sr": 0, "La": 0, "Y": 0, "Sc": 0, "Ta": 0, "Ti": 0, "nitrogen": 0}, "nominal_atomic_percent": {"Al": 27.27, "Si": 10.61, "O": 62.12}, "method": "One small cell of this glass, which a learned potential quenched from the melt. r²SCAN in the DFT code relaxed the atoms without spin, in a cell whose volume the potential had set, and HSE06 was run on the result. A gap lies between a cell's highest filled and lowest empty levels at Γ, so tail and defect states count. The formation energy is from the elements' crystals and O₂ and N₂ molecules, with no correction. The quench is many orders of magnitude faster than any real melt's, and the glass has no hydrogen or pores, so a deposited film may be denser or lighter. This composition may crystallise or unmix when it is really melted.", "check_against_measurements": "None of these values has been checked against measurements.", "atoms_in_the_cell": {"Al": 22, "O": 49, "Si": 8}, "shows_crystalline_order": false, "formation_energy_ev_per_atom": -3.045, "r2scan_gap_ev": 4.348, "hse06_gap_ev": 5.435, "relaxation": {"converged": true, "steps": 6, "energy_change_ev": -0.084, "largest_force_left_ev_per_angstrom": 0.03}, "structure_from_the_learned_potential": {"cubic_cell_side_angstrom": 9.902, "positions_angstrom": {"Al": [[1.389, 4.804, 0.155], [9.104, 5.489, 5.93], [0.713, 7.881, 5.084], [1.986, 7.885, 9.334], [2.86, 9.636, 1.776], [7.994, 2.55, 6.69], [9.562, 9.286, 9.827], [4.501, 7.164, 1.567], [3.776, 2.629, 1.34], [5.051, 3.931, 6.691], [7.095, 6.161, 1.411], [8.017, 0.143, 4.536], [7.669, 7.43, 3.948], [0.752, 4.301, 3.221], [6.454, 5.158, 4.742], [0.998, 0.462, 7.152], [6.019, 1.919, 9.083], [2.346, 0.392, 4.333], [1.909, 6.209, 7.138], [0.946, 3.178, 7.51], [4.928, 9.184, 4.609], [8.543, 4.049, 8.982]], "O": [[1.504, 6.196, 9.025], [3.959, 0.629, 5.382], [3.973, 6.722, 3.148], [3.994, 9.902, 7.76], [7.491, 2.68, 8.5], [6.152, 7.831, 1.16], [0.391, 3.63, 9.228], [5.231, 3.082, 0.315], [0.613, 8.007, 0.8], [0.785, 5.477, 1.747], [4.729, 5.285, 5.226], [9.56, 4.746, 4.432], [3.66, 9.375, 3.34], [6.646, 5.898, 3.145], [0.646, 2.868, 2.251], [3.068, 7.534, 7.884], [7.872, 5.145, 0.228], [3.879, 2.993, 5.774], [5.035, 2.241, 7.63], [4.111, 2.883, 3.026], [9.608, 0.845, 0.806], [2.503, 6.795, 5.451], [1.396, 0.266, 2.719], [8.938, 8.51, 4.697], [3.055, 4.137, 0.433], [1.943, 2.102, 4.454], [7.478, 1.129, 5.828], [5.613, 8.014, 8.539], [6.101, 0.398, 9.859], [8.847, 1.069, 3.329], [5.135, 5.679, 0.804], [1.054, 7.415, 3.409], [3.212, 8.144, 0.795], [0.931, 9.239, 8.545], [7.605, 6.321, 5.408], [1.897, 4.483, 6.944], [4.896, 8.098, 5.968], [8.544, 7.106, 2.281], [2.492, 4.615, 3.965], [0.284, 6.786, 6.46], [6.583, 8.958, 3.986], [9.742, 1.822, 7.047], [6.665, 3.789, 5.899], [8.922, 4.241, 7.177], [4.741, 4.834, 8.168], [3.224, 1.12, 0.873], [8.055, 8.606, 9.405], [2.266, 1.741, 7.381], [1.398, 9.474, 5.636]], "Si": [[0.131, 1.313, 2.286], [0.265, 7.047, 2.083], [3.175, 3.1, 4.319], [4.436, 8.367, 7.476], [3.436, 5.988, 4.447], [4.591, 4.546, 9.718], [6.494, 8.761, 9.696], [3.823, 1.396, 6.866]]}}, "structure_relaxed_by_dft": {"cubic_cell_side_angstrom": 9.902, "positions_angstrom": {"Al": [[1.364, 4.791, 0.173], [9.113, 5.496, 5.925], [0.692, 7.898, 5.099], [1.987, 7.876, 9.345], [2.86, 9.639, 1.788], [7.999, 2.549, 6.692], [9.561, 9.282, 9.846], [4.492, 7.15, 1.551], [3.749, 2.59, 1.319], [5.063, 3.917, 6.663], [7.13, 6.186, 1.423], [8.021, 0.18, 4.533], [7.667, 7.465, 3.963], [0.758, 4.292, 3.231], [6.464, 5.178, 4.735], [1.023, 0.463, 7.167], [6.022, 1.911, 9.075], [2.363, 0.395, 4.348], [1.911, 6.202, 7.14], [0.949, 3.172, 7.525], [4.946, 9.215, 4.614], [8.526, 4.067, 8.974]], "O": [[1.5, 6.189, 9.042], [3.968, 0.646, 5.379], [3.923, 6.697, 3.115], [4.009, 0.002, 7.763], [7.489, 2.685, 8.499], [6.149, 7.833, 1.158], [0.364, 3.635, 9.233], [5.214, 3.071, 0.304], [0.627, 8.018, 0.826], [0.779, 5.481, 1.761], [4.736, 5.296, 5.208], [9.567, 4.727, 4.438], [3.676, 9.385, 3.342], [6.624, 5.927, 3.136], [0.699, 2.873, 2.229], [3.067, 7.534, 7.883], [7.878, 5.168, 0.23], [3.877, 2.998, 5.761], [5.058, 2.237, 7.609], [4.069, 2.812, 3.009], [9.607, 0.84, 0.823], [2.51, 6.778, 5.459], [1.406, 0.273, 2.735], [8.94, 8.541, 4.694], [3.028, 4.095, 0.408], [1.912, 2.096, 4.483], [7.464, 1.139, 5.836], [5.614, 8.009, 8.526], [6.116, 0.389, 9.837], [8.869, 1.14, 3.358], [5.081, 5.677, 0.773], [1.045, 7.415, 3.434], [3.215, 8.158, 0.795], [0.934, 9.236, 8.563], [7.623, 6.331, 5.39], [1.882, 4.485, 6.972], [4.899, 8.114, 5.959], [8.554, 7.117, 2.3], [2.497, 4.589, 3.967], [0.291, 6.793, 6.468], [6.593, 8.987, 3.981], [9.748, 1.81, 7.07], [6.67, 3.8, 5.875], [8.922, 4.236, 7.166], [4.736, 4.811, 8.149], [3.204, 1.088, 0.825], [8.067, 8.569, 9.422], [2.281, 1.744, 7.384], [1.409, 9.468, 5.65]], "Si": [[0.148, 1.327, 2.295], [0.273, 7.055, 2.103], [3.159, 3.067, 4.311], [4.432, 8.373, 7.468], [3.43, 5.973, 4.438], [4.56, 4.524, 9.695], [6.498, 8.745, 9.677], [3.836, 1.395, 6.869]]}}, "run_times": ["a learned potential's quench at 7 K/ps in LAMMPS, 4 melts to a run, 4 runs (399 to 401 atoms): 3,565 to 3,645 s each on 4 vCPUs (AMD EPYC).", "a learned potential's quench of 6 small cells in LAMMPS (79 atoms): 213 s on 4 vCPUs (AMD EPYC).", "r²SCAN relaxation, 6 runs (79 to 82 atoms): 22 to 39 s each on 16 vCPUs (AMD EPYC, Intel Xeon).", "r²SCAN single point, 6 runs (79 to 82 atoms): 5 to 6 s each on 16 vCPUs (AMD EPYC, Intel Xeon).", "HSE06 single point, 6 runs (79 to 82 atoms): 10 to 30 s each on 16 vCPUs (AMD EPYC, Intel Xeon)."]}